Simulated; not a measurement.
{"formula": "FeCo2Pt6", "space_group": "Fmmm", "property": "magnetocrystalline anisotropy and orbital moments", "method": {"name": "r²SCAN with spin–orbit coupling, in the projected form, by second variation, summed by tetrahedra", "program": "dft", "known_error": "On 20 ferromagnetic metals in our tests, given their measured structures and orders, it had the measured easy direction for 16 and the anisotropy constant within a factor of two for 10, but another order can reverse its sign. r²SCAN has no unique form for spins that can tilt. On 60 random magnets with small cells, in the DFT code but with smearing, older PAW data and coarser k-meshes, the spin–orbit part in its multicollinear form, which we trust less, differed from the projected form's by a median of 21%, and had the other sign for 6. In the projected form, second variation came within 10% of self-consistent runs for 56 of the 58 of those that had both."}, "notes": ["The anisotropy field is 2K/M, the magnetic hardness is √(K/μ₀M²), and the bound on the energy product is for a coercivity as large as that field.", "With so heavy an element, second variation can be a third off a self-consistent result.", "The anisotropy is for 0 K, and includes the dipolar energy. We haven't tested the orbital moments against measurements.", "An element's sites are numbered as they come in the structure.", "The remaining notes are on the crystal's structure and ground state.", "r²SCAN can give a metal moments that are too large, or that the real one lacks, and can choose the wrong order."], "values": {"anisotropy_constant_MJ_per_m3": 2.76, "anisotropy_energy_meV_per_magnetic_atom": 0.73, "easy_axis": "b", "hard_axis": "a", "direction_is_clear_of_the_k_point_error": true, "anisotropy_field_T": 8.2, "magnetic_hardness_parameter": 2.21, "bound_on_the_energy_product_kJ_per_m3": 141, "spin_magnetisation_T": 0.84, "orbital_moments_μB": {"spins along b": {"Fe": 0.065, "Co": 0.075, "Pt1": 0.054, "Pt2": 0.054}, "spins along c": {"Fe": 0.063, "Co": 0.027, "Pt1": 0.059, "Pt2": 0.054}}}, "structure": {"cell": {"a": 3.854, "b": 11.452, "c": 11.562}, "sites": [["Fe", "4a", 0, 0, 0], ["Co", "8i", 0, 0, 0.334], ["Pt", "8h", 0, 0.3421, 0], ["Pt", "16m", 0, 0.1577, 0.167]], "relaxed_in": "r²SCAN", "starting_structure": "a guess, made by putting other elements into another crystal's structure, and relaxing or resizing it with learned potentials"}, "ground_state": {"method": "r²SCAN", "program": "dft", "energy_above_hull_meV_per_atom": 0, "magnetic_order": "ferromagnetic"}, "notes_on_the_results": {"notes": ["Spin–orbit coupling is added to the collinear state by second variation. In r²SCAN the spin moments within atomic spheres are Fe 3.43, Co 2.19, Pt1 0.30, Pt2 0.29 μB. The magnetic atoms are taken to be those of Fe and Co.", "The easiest direction is b. Spins along c cost 0.73 meV per magnetic atom more, and along a, the hardest, 0.88. The barrier between the first two is K = 2.76 MJ/m³, to within about 0.23 from the k-points and how they are summed.", "In meV per magnetic atom, the energy along c less that along b is made of +0.81 from spin–orbit coupling in second variation with smearing, −0.03 from removing the smearing and −0.05 from the dipolar fields between the atoms (without a sample's shape). Half the change in each element's spin–orbit energy is Fe −0.14, Co +0.19, Pt +1.12. That splits what two elements cause together equally between them, and would add up to the first part if second order were exact. Here the shares add up to +1.16, which is far from it, so they are at best a rough guide to which element causes the anisotropy.", "Orbital moments are means over a site's atoms, projected on orthogonalised (Löwdin) atomic orbitals, in second variation, and positive where parallel to the atom's spin.", "The dipolar part is summed over the spin density of the run without spin–orbit coupling. It leaves out each atom's field on itself, taking an atom to be all the points that lie nearest to it.", "In its projected form, r²SCAN sees the spin density only along the direction that is being tested, so a tilt of the spins away from that direction has no exchange field.", "The finest k-mesh has 10,125 points. The directions' energies are summed on it by tetrahedra, which have no smearing but converge more slowly with the k-mesh. The density, the spin and orbital moments and the elements' shares have a Gaussian smearing of 0.1 eV. The PAW data and the cutoff, of 627 eV, are the defaults of the DFT code."]}, "run_times": {"this_property": ["r²SCAN single point (9 atoms, 375 k-points, spin-polarised): 24 s on 8 vCPUs (Intel Xeon).", "NumPy and SciPy, dipolar sum over the spin density: 3 s on 8 vCPUs (Intel Xeon).", "r²SCAN single point with force-theorem magnetic anisotropy, continued from the converged state, 2 runs (9 atoms, 375 k-points, spin-polarised): 3.6 min (3,000-point k-mesh for the non-self-consistent bands) and 8.7 min (10,125-point k-mesh for the non-self-consistent bands) on 8 vCPUs (Intel Xeon).", "Together these used 1.7 vCPU-hours."]}}